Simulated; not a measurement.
{"series": "Thermal ALD from RuCl4 and Al(CH3CH(CH2)CH3)3", "what_changes": "the film or its face", "about": "These values are gathered from the members' own records, and the series may have further members that aren't given here. A pair of members is compared in the methods that have both. The methods disagree on it if two put it in opposite orders, each by more than any stated margin, and it's otherwise too close to tell if one is within that margin. Signs are counted likewise. A percentage is null where the mean size is within the margin. Agreement between methods doesn't show that they're right.", "quantities": [{"quantity": "the lowest temperature at which the precursor by itself goes on depositing its metal, or a carbide, nitride, oxide or phosphide of it, in K", "methods_and_checks": ["Our own mean-field simulations of thermal ALD on one face of the film, every 25 °C from 50 to 650 °C, with rate constants from plane-wave DFT: rev-vdW-DF2's structures and vibrations, and each functional's single points. Doses are 10 Pa of the precursor for 2 s and 100 Pa of each co-reactant for 10 s. optB88-vdW is close kin to rev-vdW-DF2, and RPBE has no dispersion, which can give a molecule a false barrier to landing. The model has only the film's own surface and buries free carbon only where a quantity says so, so it can miss the decomposition that ends a real window. It assumes that by-products never return, so that an uphill cycle can run, that a dose of Si or B limits itself, and that just one layer of a compound film can react in a cycle, and mixes freely. It also assumes that H and a co-reactant's own species don't crowd the precursor's, though in DFT's layers they do. Many windows rest on that, so a note gives rev-vdW-DF2's value with shared crowding where it differs. Each cycle has its own list of steps, whose choice can change a carbon-bearing precursor's growth hundreds of times, and decide whether there is any. A full layer can jam, since a step's products need their whole size in it, which can give a false lack of growth. Growth can be very sensitive to those sizes: making one residue 7% smaller cut one cycle's a hundredfold, and giving fragments that differ only in H their own sizes, in place of one, moved some onsets by over 200 K, in several functionals alike. Growth counts as the film's where it's near its composition, the precursor doesn't go on depositing with its residues, and no one foreign solid stays favoured, with over one atom a nm² of its foreign elements on the face, through all the doses (in unlimited growth, the precursor's) of the last cycle, or of most of the last ones where they swing. One usually is after some dose, so a real film may be impure. Growth doesn't count as self-limited where a longer dose of the precursor, or of a co-reactant with Al or Zn, was found to raise the deposit steeply, to several layers. All four functionals put every checked deposition from a halide, a carbonyl or RuO4 too far uphill, by about half of its enthalpy's mean size, so a lack of growth, or etching, may be false even where they agree. This model missed our pass mark against published processes (70% of each outcome right, and temperatures within 50 K, better than guessing their median and 75% in order). So did an earlier version, whose cases guided its changes. It ran at its own doses, on flat faces, and is fitted to no case, but wasn't built blind to any. Growth counted, self-limited or not, at any temperature that the paper tried, unless one foreign solid stayed favoured. The figures are rev-vdW-DF2's. Its new cases are too few for a pass. Of 6 processes that grew the metal, it grew it in 3, but all of those are just old cases with one more dose. In 6 that grew an oxide or a nitride, it grew no metal, but nothing else either. For 7 precursors, its temperatures of decomposition were a mean 219 K from the published ones (42% of the absolute temperature; +162 K with its sign), or 120 K (23%; +40 K) if their carbon can become graphite, against 85 K for guessing their median. Many of the published ones are only upper bounds, and one is disputed. On the old cases, which are no test of the changes, it grew the metal in 19 of the 24 that did (RPBE in 4, and rev-vdW-DF2 in 2 if every adsorbate crowds every other), and wrongly in 3 of the 11 that didn't. It was off by 78 K (16%; +58 K) in 18 lowest reported temperatures of growth, against 47 K for guessing, and by 267 K (50%; +255 K) in 8 of decomposition, or 126 K (24%; +37 K) with graphite, against 86 K. Temperatures outside 50 to 650 °C count as those ends, and without graphite 9 of the 15 precursors didn't decompose below 650 °C. Most of the processes that grew the metal burn the ligands of Ru, Rh or Ir, and none confirms the model's growth from a chloride, or of a silicide or an aluminide. The model also missed our pass mark on published processes for Co, Cu, Ni, Pt, W and four nitrides, with no silicide or aluminide among them. They were listed beforehand, but the model was then changed after runs on closely related cycles, and a few weren't calculated. In rev-vdW-DF2 it grew the metal in 13 of 15 that did (7 if every adsorbate crowds every other, and 4 in RPBE), though two of those were only a Cu precursor's own decomposition. The count stayed at 13 until more of nitrogen's steps were added, which made it 14, but that came after these results had been seen, so the gain is no test. It grew the metal in just 2 of 12 more that had been set aside as poorer tests. It grew a conducting nitride in 2 of 10 that did, and only from 450 °C. Of 28 that gave an oxide, another nitride or nothing, it wrongly grew the conductor in 11 (4 with that crowding), and nothing in 14. With O₂ or O₃ as the only co-reactant, all 12 processes of Co, Cu, Ni and W really gave oxides, but it gave the metal in 7. It was off by a mean 122 K (23% of the absolute temperature; +89 K with its sign) in 11 lowest reported temperatures of growth, most of all on the nitrides, against 79 K for guessing their median. In 11 temperatures of decomposition, many only bounds and none on Cu or Ni, it was off by 264 K (51%; +264 K), or 135 K (26%; +84 K) with graphite, against 66 K. Those figures count as 650 °C the 2 that didn't grow below that, and the 7 that didn't decompose (1 with graphite)."], "members": [{"member": "RuAl(100)", "note": "Any metal from the precursor by itself grows at this compound face's rates, though it would soon cover the face, so such growth may be false. RuCl3 (which is assumed to be as volatile as RuI3) leaves as fast as its vapour pressure in the model allows at 400 to 600 °C in rev-vdW-DF2; 350 to 600 °C in r²SCAN+rVV10; 425 to 650 °C in optB88-vdW. That rate is an upper bound, and the pressure can be several powers of ten off, so any etching, onset or end of growth there is unsure. Each functional takes free RuCl4 at its own lowest spin, with 0 unpaired electrons in rev-vdW-DF2, but 4 in r²SCAN+rVV10. On the face they all began from rev-vdW-DF2's spin, so one that favours another may bind it too weakly, by up to several tenths of an eV.", "rev-vdW-DF2": 548.0, "r²SCAN+rVV10": 648.0, "optB88-vdW": 548.0, "RPBE": 473.0}, {"member": "RuAl(110)", "note": "Any metal from the precursor by itself grows at this compound face's rates, though it would soon cover the face, so such growth may be false. RuCl3 (which is assumed to be as volatile as RuI3) leaves as fast as its vapour pressure in the model allows at 400 to 600 °C in rev-vdW-DF2; 350 to 600 °C in r²SCAN+rVV10; 425 to 650 °C in optB88-vdW. That rate is an upper bound, and the pressure can be several powers of ten off, so any etching, onset or end of growth there is unsure. Each functional takes free RuCl4 at its own lowest spin, with 0 unpaired electrons in rev-vdW-DF2, but 4 in r²SCAN+rVV10. On the face they all began from rev-vdW-DF2's spin, so one that favours another may bind it too weakly, by up to several tenths of an eV.", "rev-vdW-DF2": 523.0, "r²SCAN+rVV10": 598.0, "optB88-vdW": 523.0, "RPBE": 698.0}], "agreement": {"all methods but RPBE": {"on_each_member's_sign": {"agree": 2, "disagree": 0}, "on_each_pair's_order": {"agree": 0, "disagree": 0, "too_close_to_tell": 1}}, "all methods": {"on_each_member's_sign": {"agree": 2, "disagree": 0}, "on_each_pair's_order": {"agree": 0, "disagree": 1}}, "r²SCAN+rVV10 against rev-vdW-DF2": {"on_each_member's_sign": {"agree": 2, "disagree": 0}, "on_each_pair's_order": {"agree": 0, "disagree": 0, "too_close_to_tell": 1}, "mean_difference": 87.5, "mean_absolute_difference_as_percent_of_the_mean_size": 16.3, "mean_absolute_difference_in_changes_between_members_as_percent_of_their_mean_size": null}, "optB88-vdW against rev-vdW-DF2": {"on_each_member's_sign": {"agree": 2, "disagree": 0}, "on_each_pair's_order": {"agree": 0, "disagree": 0, "too_close_to_tell": 1}, "mean_difference": 0.0, "mean_absolute_difference_as_percent_of_the_mean_size": 0.0, "mean_absolute_difference_in_changes_between_members_as_percent_of_their_mean_size": null}, "RPBE against rev-vdW-DF2": {"on_each_member's_sign": {"agree": 2, "disagree": 0}, "on_each_pair's_order": {"agree": 0, "disagree": 0, "too_close_to_tell": 1}, "mean_difference": 50.0, "mean_absolute_difference_as_percent_of_the_mean_size": 23.3, "mean_absolute_difference_in_changes_between_members_as_percent_of_their_mean_size": null}}}, {"quantity": "the width of the film's window of self-limited growth up to 400 °C, in K (25 for each temperature in it)", "methods_and_checks": ["Our own mean-field simulations of thermal ALD on one face of the film, every 25 °C from 50 to 650 °C, with rate constants from plane-wave DFT: rev-vdW-DF2's structures and vibrations, and each functional's single points. Doses are 10 Pa of the precursor for 2 s and 100 Pa of each co-reactant for 10 s. optB88-vdW is close kin to rev-vdW-DF2, and RPBE has no dispersion, which can give a molecule a false barrier to landing. The model has only the film's own surface and buries free carbon only where a quantity says so, so it can miss the decomposition that ends a real window. It assumes that by-products never return, so that an uphill cycle can run, that a dose of Si or B limits itself, and that just one layer of a compound film can react in a cycle, and mixes freely. It also assumes that H and a co-reactant's own species don't crowd the precursor's, though in DFT's layers they do. Many windows rest on that, so a note gives rev-vdW-DF2's value with shared crowding where it differs. Each cycle has its own list of steps, whose choice can change a carbon-bearing precursor's growth hundreds of times, and decide whether there is any. A full layer can jam, since a step's products need their whole size in it, which can give a false lack of growth. Growth can be very sensitive to those sizes: making one residue 7% smaller cut one cycle's a hundredfold, and giving fragments that differ only in H their own sizes, in place of one, moved some onsets by over 200 K, in several functionals alike. Growth counts as the film's where it's near its composition, the precursor doesn't go on depositing with its residues, and no one foreign solid stays favoured, with over one atom a nm² of its foreign elements on the face, through all the doses (in unlimited growth, the precursor's) of the last cycle, or of most of the last ones where they swing. One usually is after some dose, so a real film may be impure. Growth doesn't count as self-limited where a longer dose of the precursor, or of a co-reactant with Al or Zn, was found to raise the deposit steeply, to several layers. All four functionals put every checked deposition from a halide, a carbonyl or RuO4 too far uphill, by about half of its enthalpy's mean size, so a lack of growth, or etching, may be false even where they agree. This model missed our pass mark against published processes (70% of each outcome right, and temperatures within 50 K, better than guessing their median and 75% in order). So did an earlier version, whose cases guided its changes. It ran at its own doses, on flat faces, and is fitted to no case, but wasn't built blind to any. Growth counted, self-limited or not, at any temperature that the paper tried, unless one foreign solid stayed favoured. The figures are rev-vdW-DF2's. Its new cases are too few for a pass. Of 6 processes that grew the metal, it grew it in 3, but all of those are just old cases with one more dose. In 6 that grew an oxide or a nitride, it grew no metal, but nothing else either. For 7 precursors, its temperatures of decomposition were a mean 219 K from the published ones (42% of the absolute temperature; +162 K with its sign), or 120 K (23%; +40 K) if their carbon can become graphite, against 85 K for guessing their median. Many of the published ones are only upper bounds, and one is disputed. On the old cases, which are no test of the changes, it grew the metal in 19 of the 24 that did (RPBE in 4, and rev-vdW-DF2 in 2 if every adsorbate crowds every other), and wrongly in 3 of the 11 that didn't. It was off by 78 K (16%; +58 K) in 18 lowest reported temperatures of growth, against 47 K for guessing, and by 267 K (50%; +255 K) in 8 of decomposition, or 126 K (24%; +37 K) with graphite, against 86 K. Temperatures outside 50 to 650 °C count as those ends, and without graphite 9 of the 15 precursors didn't decompose below 650 °C. Most of the processes that grew the metal burn the ligands of Ru, Rh or Ir, and none confirms the model's growth from a chloride, or of a silicide or an aluminide. The model also missed our pass mark on published processes for Co, Cu, Ni, Pt, W and four nitrides, with no silicide or aluminide among them. They were listed beforehand, but the model was then changed after runs on closely related cycles, and a few weren't calculated. In rev-vdW-DF2 it grew the metal in 13 of 15 that did (7 if every adsorbate crowds every other, and 4 in RPBE), though two of those were only a Cu precursor's own decomposition. The count stayed at 13 until more of nitrogen's steps were added, which made it 14, but that came after these results had been seen, so the gain is no test. It grew the metal in just 2 of 12 more that had been set aside as poorer tests. It grew a conducting nitride in 2 of 10 that did, and only from 450 °C. Of 28 that gave an oxide, another nitride or nothing, it wrongly grew the conductor in 11 (4 with that crowding), and nothing in 14. With O₂ or O₃ as the only co-reactant, all 12 processes of Co, Cu, Ni and W really gave oxides, but it gave the metal in 7. It was off by a mean 122 K (23% of the absolute temperature; +89 K with its sign) in 11 lowest reported temperatures of growth, most of all on the nitrides, against 79 K for guessing their median. In 11 temperatures of decomposition, many only bounds and none on Cu or Ni, it was off by 264 K (51%; +264 K), or 135 K (26%; +84 K) with graphite, against 66 K. Those figures count as 650 °C the 2 that didn't grow below that, and the 7 that didn't decompose (1 with graphite)."], "members": [{"member": "RuAl(100)", "note": "Any metal from the precursor by itself grows at this compound face's rates, though it would soon cover the face, so such growth may be false. RuCl3 (which is assumed to be as volatile as RuI3) leaves as fast as its vapour pressure in the model allows at 400 to 600 °C in rev-vdW-DF2; 350 to 600 °C in r²SCAN+rVV10; 425 to 650 °C in optB88-vdW. That rate is an upper bound, and the pressure can be several powers of ten off, so any etching, onset or end of growth there is unsure. Each functional takes free RuCl4 at its own lowest spin, with 0 unpaired electrons in rev-vdW-DF2, but 4 in r²SCAN+rVV10. On the face they all began from rev-vdW-DF2's spin, so one that favours another may bind it too weakly, by up to several tenths of an eV. In rev-vdW-DF2 at 300 to 400 °C a dose converts or removes nearly all of the main solid in the one layer within reach, so with a deeper reach it might go on.", "rev-vdW-DF2": 0.0, "r²SCAN+rVV10": 0.0, "optB88-vdW": 0.0, "RPBE": 0.0}, {"member": "RuAl(110)", "note": "Any metal from the precursor by itself grows at this compound face's rates, though it would soon cover the face, so such growth may be false. AlCl or AlCl3 or RuCl3 (which is assumed to be as volatile as RuI3) leaves as fast as its vapour pressure in the model allows at 175 and 400 to 600 °C in rev-vdW-DF2; 350 to 600 °C in r²SCAN+rVV10; 75, 175 and 425 to 650 °C in optB88-vdW. That rate is an upper bound, and the pressure can be several powers of ten off, so any etching, onset or end of growth there is unsure. Each functional takes free RuCl4 at its own lowest spin, with 0 unpaired electrons in rev-vdW-DF2, but 4 in r²SCAN+rVV10. On the face they all began from rev-vdW-DF2's spin, so one that favours another may bind it too weakly, by up to several tenths of an eV. At 175, 225 and 275 to 325 °C in rev-vdW-DF2; 175 °C in r²SCAN+rVV10; 75 and 175 °C in optB88-vdW the cycles don't settle, but swing, and their mean is given. Such swings need the model's uniform layer, and may not be real. In rev-vdW-DF2 at 175 to 400 °C a dose converts or removes nearly all of the main solid in the one layer within reach, so with a deeper reach it might go on.", "rev-vdW-DF2": 0.0, "r²SCAN+rVV10": 0.0, "optB88-vdW": 0.0}]}]}